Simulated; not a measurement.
{"property": "how strain changes a point defect's energies", "host": "wurtzite GaN", "formula": "GaN", "defect": "Mn on a site of Ga paired with P on a site of N", "symbol": "Mn_Ga–P_N", "method": "Plane-wave PAW DFT, in a supercell of 300 sites with one k-point at Γ, Gaussian smearing of 0.01 eV and no symmetry, at 0 K and without vibrations, dispersion or spin–orbit coupling. Each charge starts from its own lowest site, structure and spin, which a search of many sites, rebonded shapes and random moves had found in r²SCAN and HSE06, without strain and with an older build. HSE06 relaxed the atoms to 0.005 eV/Å without strain, and to 0.01 at each strain of the series. DD-r²SCAN and r²SCAN each moved the atoms again, without strain. Each method has its own lattice and elastic constants, and its cutoff's middle is 510 eV in HSE06, 570 eV in DD-r²SCAN and 570 eV in r²SCAN. DD-r²SCAN is a dielectric-dependent global hybrid on r²SCAN, whose 18.4% of exact exchange is the inverse of r²SCAN's optical permittivity. G₀W₀ gives only the slope of the host's gap, on r²SCAN's orbitals and lattice and among 6×6×2 k-points, and warned that its gap or screening isn't converged. Each relaxed cell was searched for lower electronic states, with an open shell's net spin held. A strained one starts from the unstrained structure and magnetic order, so another form may come lower under strain. Dipoles come from the stress less the perfect supercell's, averaged over the defect's own symmetry. Charged formation energies have Kumagai and Oba's correction, with r²SCAN's static permittivity and its slope in the strain. Their dipoles take the band edge's own slope, in place of the program's estimated offset.", "known_error": "Against measurements, and as a share of their mean size, HSE06 missed the volumes of 12 dopants in Si, Ge, GaAs and diamond by 20% on average, the pressure shifts of 16 levels in Si, Ge, GaAs and InP by 19%, and the traceless dipoles of 6 defects in Si and diamond by 26%, with every clear sign right. Most of those levels' shifts are largely the band's own. No other host was checked, and so no oxide or nitride.", "definitions": "Strain and stress are positive in tension. The conventional cell's a lies along x and its b in the plane of x and y, and tensors are listed as xx, yy, zz, yz, xz and xy. The elastic dipole is minus the formation energy's slope in the strain, with the atoms' chemical potentials fixed. The relaxation volume is that energy's slope in the pressure, where 1 Å³ is 6.24 meV/GPa. It's the crystal's change of volume at a fixed number of sites. An atom's listed neighbours are only its nearest, and may leave out bonds that are over about a tenth longer. A charged defect's values depend on where its electrons go, and have the Fermi level tied to the valence band's top unless they name the conduction band. Where a strain splits either edge, dipoles and slopes take its mean, while the series takes the highest valence state and the lowest conduction one. Under biaxial strain the crystal is a film on the named plane with a free face, and under uniaxial stress a bar along the named direction with free sides, both by linear elasticity. Slopes are for the printed orientation under each equivalent plane or direction. The series takes at each sign the one that lowers the energy most, as if the defect could turn. Each charge is oriented and turned by itself, so the difference of two charges' printed slopes needn't be a level's. The values hold only for the printed form and its copies under the host's symmetry. Any form on an unlike site or along an unlike bond (basal instead of along c, or the reverse) wasn't strained, though it can lie close in energy and have slopes of the other sign.", "notes": ["By the search it can also take the charge -1, at which it wasn't strained."], "host_crystal": {"space_group": "P6_3mc", "a_b_c_Å": {"HSE06": [3.185, 3.185, 5.178], "DD-r²SCAN": [3.171, 3.171, 5.157], "r²SCAN": [3.184, 3.184, 5.184]}, "volume_per_atom_Å3": {"HSE06": 11.37, "DD-r²SCAN": 11.23, "r²SCAN": 11.38}, "bulk_modulus_GPa": {"HSE06": 199, "DD-r²SCAN": 209, "r²SCAN": 196}, "elastic_constants_in_HSE06_GPa": {"C11": 368, "C12": 134, "C13": 96, "C33": 402, "C44": 101, "C66": 117}, "band_gap_eV": {"HSE06": 3.22, "DD-r²SCAN": 3.81, "r²SCAN": 2.37}, "gap_under_pressure_meV_per_GPa": {"HSE06": 38.6, "DD-r²SCAN": 37.6, "r²SCAN": 35.7, "G₀W₀": 46.2}, "dipole_to_add_per_unit_charge_for_the_conduction_band_in_HSE06_eV": [5.9, 5.9, 11.2, 0.0, 0.0, 0.0]}, "states": [{"charge": 2, "net_spin_μB": 2, "structure_in_HSE06": {"point_group_within_0.04_Å": "3m", "in_words": "One Mn has 3 N at 1.79 Å and 1 P at 2.17 Å, and lies 0.41 Å from a site of Ga, which in the perfect crystal has 4 neighbours at a mean 1.95 Å. One P has 1 Mn at 2.17 Å and 3 Ga at 2.27 Å, and lies 0.19 Å from a site of N, which in the perfect crystal has 4 neighbours at a mean 1.95 Å. The largest moments, in μB, are 2.20 on Mn.", "nearest_atoms_Å": ["Mn 0.00 0.00 -1.08", "P 0.00 0.00 1.08", "N 0.00 -1.77 -1.35", "N 1.54 0.89 -1.35", "N -1.54 0.89 -1.35", "Ga 1.80 1.04 1.98", "Ga -1.80 1.04 1.98", "Ga 0.00 -2.08 1.98"]}, "Bader_charges_and_volumes_in_HSE06": "Mn +1.44 e and 8.7 Å³; P -0.84 e and 20.2 Å³; the perfect host's Ga +1.69 e and 9.1 Å³; the perfect host's N -1.69 e and 13.7 Å³", "elastic_dipole_eV": {"HSE06": [18.1, 18.1, 10.7, 0.0, 0.0, 0.0], "DD-r²SCAN": [19.2, 19.2, 11.2, 0.0, 0.0, 0.0], "r²SCAN": [18.3, 18.3, 10.9, 0.0, 0.0, 0.0]}, "relaxation_volume_Å3": {"HSE06": 12.6, "DD-r²SCAN": 12.7, "r²SCAN": 12.9}, "relaxation_volume_with_the_Fermi_level_at_the_conduction_band_Å3": {"HSE06": 24.9, "DD-r²SCAN": 24.7, "r²SCAN": 24.3}, "slopes_of_the_formation_energy": {"meV_per_%_of_biaxial_strain": {"(0 0 1)": {"HSE06": -311, "DD-r²SCAN": -329, "r²SCAN": -315}}, "meV_per_%_of_strain_under_uniaxial_stress": {"[1 0 0], [1 1 0], [0 1 0]": {"HSE06": -105, "DD-r²SCAN": -111, "r²SCAN": -106}}}}, {"charge": 1, "net_spin_μB": 3, "structure_in_HSE06": {"point_group_within_0.04_Å": "m", "in_words": "One Mn has 3 N at 1.89 Å and 1 P at 2.21 Å, and lies 0.47 Å from a site of Ga, which in the perfect crystal has 4 neighbours at a mean 1.95 Å. One P has 1 Mn at 2.21 Å and 3 Ga at 2.25 to 2.26 Å, and lies 0.21 Å from a site of N, which in the perfect crystal has 4 neighbours at a mean 1.95 Å. The largest moments, in μB, are 3.00 on Mn and -0.11 on P.", "nearest_atoms_Å": ["Mn 0.02 0.01 -1.10", "P -0.02 -0.01 1.11", "N 1.58 -1.02 -1.32", "N -0.09 1.88 -1.32", "N -1.60 -0.93 -1.31", "Ga 1.76 -1.06 2.00", "Ga -0.04 2.05 2.00", "Ga -1.82 -1.05 2.00"]}, "Bader_charges_and_volumes_in_HSE06": "Mn +1.44 e and 9.1 Å³; P -0.91 e and 20.4 Å³", "elastic_dipole_eV": {"HSE06": [17.1, 20.6, 9.4, 0.0, 0.0, -3.0], "DD-r²SCAN": [18.2, 21.8, 9.9, 0.0, 0.0, -3.1], "r²SCAN": [17.0, 20.3, 9.4, 0.0, 0.1, -2.9]}, "relaxation_volume_Å3": {"HSE06": 12.6, "DD-r²SCAN": 12.7, "r²SCAN": 12.7}, "relaxation_volume_with_the_Fermi_level_at_the_conduction_band_Å3": {"HSE06": 18.8, "DD-r²SCAN": 18.8, "r²SCAN": 18.4}, "slopes_of_the_formation_energy": {"meV_per_%_of_biaxial_strain": {"(0 0 1)": {"HSE06": -332, "DD-r²SCAN": -352, "r²SCAN": -330}}, "meV_per_%_of_strain_under_uniaxial_stress": {"[1 0 0], [1 1 0]": {"HSE06": -90, "DD-r²SCAN": -95, "r²SCAN": -90}, "[0 1 0]": {"HSE06": -159, "DD-r²SCAN": -166, "r²SCAN": -155}}}}, {"charge": 0, "net_spin_μB": 4, "structure_in_HSE06": {"point_group_within_0.04_Å": "3m", "in_words": "One Mn has 3 N at 1.99 Å, 1 P at 2.24 Å and 3 Ga at 2.86 Å, and lies 0.50 Å from a site of Ga, which in the perfect crystal has 4 neighbours at a mean 1.95 Å. One P has 1 Mn at 2.24 Å and 3 Ga at 2.24 Å, and lies 0.22 Å from a site of N, which in the perfect crystal has 4 neighbours at a mean 1.95 Å. The largest moments, in μB, are 3.74 on Mn and -0.11 on P.", "nearest_atoms_Å": ["Mn 0.00 0.00 -1.12", "P 0.00 0.00 1.12", "N 1.71 -0.99 -1.31", "N 0.00 1.98 -1.31", "N -1.71 -0.99 -1.31", "Ga 1.78 -1.03 2.01", "Ga 0.00 2.05 2.01", "Ga -1.78 -1.03 2.01", "Ga 1.66 -0.96 -3.24", "Ga 0.00 1.91 -3.24", "Ga -1.66 -0.96 -3.24"]}, "Bader_charges_and_volumes_in_HSE06": "Mn +1.36 e and 9.8 Å³; P -0.97 e and 20.7 Å³", "elastic_dipole_eV": {"HSE06": [21.6, 21.6, 10.3, 0.0, 0.0, 0.0], "DD-r²SCAN": [22.8, 22.8, 10.9, 0.0, 0.0, 0.0], "r²SCAN": [20.9, 20.9, 10.0, 0.0, 0.0, 0.0]}, "relaxation_volume_Å3": {"HSE06": 14.3, "DD-r²SCAN": 14.4, "r²SCAN": 14.1}, "slopes_of_the_formation_energy": {"meV_per_%_of_biaxial_strain": {"(0 0 1)": {"HSE06": -383, "DD-r²SCAN": -403, "r²SCAN": -371}}, "meV_per_%_of_strain_under_uniaxial_stress": {"[1 0 0], [1 1 0], [0 1 0]": {"HSE06": -130, "DD-r²SCAN": -136, "r²SCAN": -125}}}}], "levels": [{"transition": "(+2/+1)", "above_the_valence_band_eV": {"HSE06": 0.49, "DD-r²SCAN": 0.62, "r²SCAN": 0.44}, "growth_of_its_distance_from_the_valence_band_meV_per_GPa": {"HSE06": 0, "DD-r²SCAN": 0, "r²SCAN": -1}, "growth_of_its_distance_from_the_conduction_band_meV_per_GPa": {"HSE06": 38, "DD-r²SCAN": 37, "r²SCAN": 37}}, {"transition": "(+1/0)", "above_the_valence_band_eV": {"HSE06": 1.1, "DD-r²SCAN": 1.3, "r²SCAN": 1.02}, "growth_of_its_distance_from_the_valence_band_meV_per_GPa": {"HSE06": 11, "DD-r²SCAN": 10, "r²SCAN": 9}, "growth_of_its_distance_from_the_conduction_band_meV_per_GPa": {"HSE06": 28, "DD-r²SCAN": 27, "r²SCAN": 27}}], "agreement_of_the_methods": "Each of the defect's volumes and slopes has 3 methods. Of the 15 that aren't close to zero, they agree on every sign, and their range is a median 5% of the largest size. They agree on the order of the charges' volumes.", "series_in_HSE06": {"hydrostatic_pressure": {"volume_change_%": [-1.5, 0.0, 1.5], "pressure_GPa": [3.09, 0.0, -2.88], "band_gap_eV": [3.341, 3.225, 3.11], "charge_+2": {"change_in_formation_energy_meV": [235, 0, -230], "the_same_at_the_conduction_band_meV": [467, 0, -460], "mean_distance_from_Mn_to_its_3_nearest_N_Å": [1.789, 1.795, 1.801], "mean_distance_from_P_to_its_1_nearest_Mn_Å": [2.154, 2.166, 2.178]}, "charge_+1": {"change_in_formation_energy_meV": [237, 0, -232], "the_same_at_the_conduction_band_meV": [353, 0, -347], "mean_distance_from_Mn_to_its_3_nearest_N_Å": [1.878, 1.886, 1.895], "mean_distance_from_P_to_its_1_nearest_Mn_Å": [2.2, 2.211, 2.223]}, "charge_0": {"change_in_formation_energy_meV": [270, 0, -264], "mean_distance_from_Mn_to_its_3_nearest_N_Å": [1.978, 1.988, 1.998], "mean_distance_from_P_to_its_1_nearest_Mn_Å": [2.228, 2.239, 2.249]}, "(+2/+1)_above_the_valence_band_eV": [0.491, 0.489, 0.487], "(+1/0)_above_the_valence_band_eV": [1.137, 1.105, 1.073]}, "biaxial_strain_on_(0 0 1)": {"strain_%": [-2.0, -1.0, 0.0, 1.0, 2.0], "stress_GPa": [-9.77, -4.71, 0.0, 4.37, 8.4], "volume_change_per_unit_strain": 1.52, "band_gap_eV": [3.321, 3.282, 3.225, 3.094, 2.944], "rise_of_the_valence_top_beyond_its_mean_slope_meV": [15, 4, 0, 62, 137], "charge_+2": {"change_in_formation_energy_meV": [639, 315, 0, -187, -351], "the_same_at_the_conduction_band_meV": [831, 429, 0, -449, -913], "mean_distance_from_Mn_to_its_3_nearest_N_Å": [1.774, 1.784, 1.795, 1.806, 1.817], "mean_distance_from_P_to_its_1_nearest_Mn_Å": [2.143, 2.155, 2.166, 2.176, 2.185]}, "charge_+1": {"change_in_formation_energy_meV": [681, 337, 0, -268, -520], "the_same_at_the_conduction_band_meV": [777, 394, 0, -399, -801], "mean_distance_from_Mn_to_its_3_nearest_N_Å": [1.858, 1.872, 1.886, 1.902, 1.918], "mean_distance_from_P_to_its_1_nearest_Mn_Å": [2.189, 2.201, 2.211, 2.221, 2.231]}, "charge_0": {"change_in_formation_energy_meV": [773, 385, 0, -380, -753], "mean_distance_from_Mn_to_its_3_nearest_N_Å": [1.954, 1.971, 1.988, 2.006, 2.025], "mean_distance_from_P_to_its_1_nearest_Mn_Å": [2.215, 2.227, 2.239, 2.249, 2.26]}, "(+2/+1)_above_the_valence_band_eV": [0.531, 0.51, 0.489, 0.407, 0.319], "(+1/0)_above_the_valence_band_eV": [1.197, 1.153, 1.105, 0.994, 0.872]}, "uniaxial_stress_along_[1 0 0]_unless_another_is_named": {"strain_%": [-1.0, 0.0, 1.0], "stress_GPa": [-3.15, 0.0, 3.02], "volume_change_per_unit_strain": 0.52, "band_gap_eV": [3.206, 3.225, 3.166], "rise_of_the_valence_top_beyond_its_mean_slope_meV": [39, 0, 36], "charge_+2": {"change_in_formation_energy_meV": [181, 0, -36], "the_same_at_the_conduction_band_meV": [143, 0, -154], "mean_distance_from_Mn_to_its_3_nearest_N_Å": [1.791, 1.795, 1.799], "mean_distance_from_P_to_its_1_nearest_Mn_Å": [2.162, 2.166, 2.169]}, "charge_+1": {"direction": ["[1 0 0]", null, "[0 1 0]"], "change_in_formation_energy_meV": [111, 0, -124], "the_same_at_the_conduction_band_meV": [92, 0, -183], "mean_distance_from_Mn_to_its_3_nearest_N_Å": [1.881, 1.886, 1.891], "mean_distance_from_P_to_its_1_nearest_Mn_Å": [2.207, 2.211, 2.215]}, "charge_0": {"change_in_formation_energy_meV": [127, 0, -132], "mean_distance_from_Mn_to_its_3_nearest_N_Å": [1.982, 1.988, 1.994], "mean_distance_from_P_to_its_1_nearest_Mn_Å": [2.235, 2.239, 2.242]}, "(+2/+1)_above_the_valence_band_eV": [0.418, 0.489, 0.4], "(+1/0)_above_the_valence_band_eV": [1.122, 1.105, 1.096]}}, "run_times": ["HSE06 relaxation and search for lower states of the perfect supercell, in the DFT code (300 atoms): 44 s on one H100.", "HSE06 relaxation and search for lower states, in the DFT code, 3 runs (300 atoms): 53 to 76 s each on one H100.", "HSE06 relaxations and searches for lower states under strain of the perfect supercell, in the DFT code, 4 runs (300 atoms): 83 to 145 s each on one H200.", "HSE06 relaxations and searches for lower states under strain, in the DFT code, 3 runs (300 atoms): 351 to 424 s each on one H100.", "DD-r²SCAN relaxation and search for lower states of the perfect supercell, in the DFT code (300 atoms): 58 s on one H200.", "DD-r²SCAN relaxation and search for lower states, in the DFT code, 3 runs (300 atoms): 67 to 86 s each on one H100.", "r²SCAN relaxation and search for lower states of the perfect supercell, in the DFT code (300 atoms): 103 s on 32 vCPUs (AMD EPYC).", "r²SCAN relaxation and search for lower states, in the DFT code, 3 runs (300 atoms): 251 to 313 s each on 32 vCPUs (AMD EPYC 9755)."]}